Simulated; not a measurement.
{"formula": "Sc3Ru3GaGe2", "space_group": "P-62m", "property": "orbital make-up of the electronic states", "method": {"name": "r²SCAN, with Löwdin's projections of the states", "program": "our DFT code", "known_error": "In our tests on 61 crystals, our DFT code and VASP agreed within 0.05 eV on a centre and 1 point on a share nine times in ten, but another choice of orbitals often changes a share by 10 to 60% of itself, and typically moves a centre by 0.1 eV, or by 0.3 for an early metal's d and 0.7 for a metal's p."}, "notes": ["Our DFT code projects the states on free atoms' orbitals, made orthogonal by Löwdin's method, and our own script averages over energy, so counts and shares are approximate.", "A shell's centre is the mean energy of the middle 80% of its filled states, over all its element's atoms, and its marks are the means around their 10% and 90% points. Its count includes its share of the bonds, so a formally empty shell has one too.", "Energies are from the Fermi level, and states are counted down to −12 eV, or −17 for Sc 3d, Ga 4s, Ga 4p, Ge 4s and Ge 4p. A shell may have gaps between its marks, so its centre is a mean and needn't be a level. Weight in a distant band can pull a mark far out, and the centre too.", "Densities of states are of both spins, and are converged to about 5%, except beside narrow peaks and in dips. Those at the Fermi level are averaged over about 0.1 eV, so beside a steep edge they take in its tail.", "The rest of the states lies in shells that aren't named, such as most elements' outer s, or in no orbital, as between the atoms. Most metals' empty p shells aren't projected on, so their neighbours' counts and shares take in part of that weight.", "The d shell of Sc is wide enough to take in part of the neighbours' states, so its weight in the filled states and at the Fermi level can be too high."], "structure": {"cell": {"a": 6.997, "c": 3.415}, "sites": [["Sc", "3f", 0.3944, 0, 0], ["Ru", "3g", 0.7399, 0, 0.5], ["Ga", "1a", 0, 0, 0], ["Ge", "2d", "1/3", "2/3", 0.5]], "relaxed_in": "r²SCAN", "starting_structure": "a guess, made by putting other elements into another crystal's structure, and relaxing or resizing it with learned potentials"}, "values": {"filled_shells": {"Sc 3d": {"electrons_per_atom": 1.9, "centre_eV": -1.97, "lower_mark_eV": -5.8, "upper_mark_eV": -0.3}, "Ru 4d": {"electrons_per_atom": 7.4, "centre_eV": -1.98, "lower_mark_eV": -3.8, "upper_mark_eV": -0.7}, "Ga 4s": {"electrons_per_atom": 1.1, "centre_eV": -7.16, "lower_mark_eV": -8.0, "upper_mark_eV": -3.5}, "Ga 4p": {"electrons_per_atom": 2.3, "centre_eV": -2.89, "lower_mark_eV": -4.9, "upper_mark_eV": -0.6}, "Ge 4s": {"electrons_per_atom": 1.4, "centre_eV": -8.94, "lower_mark_eV": -9.8, "upper_mark_eV": -5.9}, "Ge 4p": {"electrons_per_atom": 3.1, "centre_eV": -2.83, "lower_mark_eV": -4.5, "upper_mark_eV": -0.6}}, "states_at_the_fermi_level_per_eV_per_atom": 0.41, "mean_states_per_eV_per_atom_in_ranges_from_the_fermi_level": {"−1.5 to 0 eV": 0.97, "−0.3 to 0 eV": 0.66, "0 to 0.3 eV": 0.24, "0 to 1.5 eV": 0.42}, "shares_at_the_fermi_level_percent": {"Ru 4d": 38, "Sc 3d": 31, "Ge 4p": 19, "Ga 4p": 5, "the rest": 6}, "states_at_the_fermi_level_per_eV_per_atom_of_its_element": {"Sc 3d": 0.38, "Ru 4d": 0.46, "Ga 4s": 0.017, "Ga 4p": 0.19, "Ge 4s": 0.006, "Ge 4p": 0.34}}, "ground_state": {"method": "r²SCAN", "program": "our DFT code", "energy_above_hull_meV_per_atom": 0, "magnetic_order": "none"}, "notes_on_the_results": {"notes": ["Within 1.5 eV of the Fermi level the density of states, per eV and atom and averaged over about 0.1 eV, is highest (1.65) at −1.25 eV. It stays above half of that from −2.03 to −0.78 eV, which reaches beyond those 1.5 eV. Within 1.5 eV of the Fermi level it is lowest (0.16) at +0.40 eV."]}, "run_times": {"this_property": ["Our DFT code, r²SCAN single point with density of states (9 atoms, 360 k-points, 2,299-point k-mesh for the density of states): 82 s on 4 vCPUs (AMD EPYC)."]}}